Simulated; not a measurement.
{"series": "Adsorption of B2H6 on hydroxylated HfO₂", "what_changes": "its form and face", "about": "These values are gathered from the members' own records, and the series may have further members that aren't given here. A pair of members is compared in the methods that have both. The methods disagree on it if two put it in opposite orders, each by more than any stated margin, and it's otherwise too close to tell if one is within that margin. Signs are counted likewise. A percentage is null where the mean size is within the margin. Agreement between methods doesn't show that they're right.", "quantities": [{"quantity": "adsorption energy, in eV", "methods_and_checks": ["Plane-wave PAW DFT, with one adsorbate in a periodic slab's cell. A learned potential proposed the poses, r²SCAN+rVV10 relaxed the best, and the other functionals took its lowest structure, which they relaxed again on metals and left as it was elsewhere, so another form may be lower in them. Each value is for the lowest structure found in which the adsorbate stays whole, counted from the clean slab and the free adsorbate, and is negative for binding. A member that reacted in every start, or in effect in its lowest structure, is missing. Reactions weren't searched for and no barrier was calculated, so a member with no remark on a lower product may be only metastable too. Members can also differ in their cell, as each one's coverage shows, and unlike surfaces in their slab's thickness and in how fully they're ended."], "members": [{"member": "hydroxylated monoclinic HfO₂(-111), with 2.3 terminal OH and 2.3 bridging OH per nm²", "note": "0.8 per nm²; H bonded to the surface's Hf at 2.35 Å; the search also met a lower product of a reaction, at -1.28 eV in r²SCAN+rVV10; its class is unchecked against measurements", "r²SCAN+rVV10": -0.56, "rev-vdW-DF2": -0.47, "RPBE-D3": -0.47, "HSE06-D3": -0.6, "ωB97M-V": -0.58}, {"member": "hydroxylated monoclinic HfO₂(001), with 7.6 bridging OH per nm²", "note": "0.9 per nm²; H partly bonded to the surface's Hf at 2.54 Å; the search also met a lower product of a reaction, at -1.09 eV in r²SCAN+rVV10; its class is unchecked against measurements", "r²SCAN+rVV10": -0.43, "rev-vdW-DF2": -0.35, "RPBE-D3": -0.37, "HSE06-D3": -0.45, "ωB97M-V": -0.45}, {"member": "amorphous HfO₂ with 6.7 OH per nm²", "note": "0.8 per nm²; no bond to the surface, reaching below the outermost atoms; its class is unchecked against measurements", "r²SCAN+rVV10": -0.57, "rev-vdW-DF2": -0.48, "RPBE-D3": -0.56, "HSE06-D3": -0.64, "ωB97M-V": -0.63}], "agreement": {"margin": 0.05, "all methods": {"on_each_member's_sign": {"agree": 3, "disagree": 0}, "on_each_pair's_order": {"agree": 2, "disagree": 0, "too_close_to_tell": 1}}, "rev-vdW-DF2 against r²SCAN+rVV10": {"on_each_member's_sign": {"agree": 3, "disagree": 0}, "on_each_pair's_order": {"agree": 2, "disagree": 0, "too_close_to_tell": 1}, "mean_difference": 0.0867, "mean_absolute_difference_as_percent_of_the_mean_size": 16.7, "mean_absolute_difference_in_changes_between_members_as_percent_of_their_mean_size": 7.1}, "RPBE-D3 against r²SCAN+rVV10": {"on_each_member's_sign": {"agree": 3, "disagree": 0}, "on_each_pair's_order": {"agree": 2, "disagree": 0, "too_close_to_tell": 1}, "mean_difference": 0.0533, "mean_absolute_difference_as_percent_of_the_mean_size": 10.3, "mean_absolute_difference_in_changes_between_members_as_percent_of_their_mean_size": 57.1}, "HSE06-D3 against r²SCAN+rVV10": {"on_each_member's_sign": {"agree": 3, "disagree": 0}, "on_each_pair's_order": {"agree": 2, "disagree": 0, "too_close_to_tell": 1}, "mean_difference": -0.0433, "mean_absolute_difference_as_percent_of_the_mean_size": 8.3, "mean_absolute_difference_in_changes_between_members_as_percent_of_their_mean_size": 35.7}, "ωB97M-V against r²SCAN+rVV10": {"on_each_member's_sign": {"agree": 3, "disagree": 0}, "on_each_pair's_order": {"agree": 2, "disagree": 0, "too_close_to_tell": 1}, "mean_difference": -0.0333, "mean_absolute_difference_as_percent_of_the_mean_size": 6.4, "mean_absolute_difference_in_changes_between_members_as_percent_of_their_mean_size": 28.6}}}]}